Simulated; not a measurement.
{"series": "Adsorption of H2O on TiN(111), beyond DFT", "what_changes": "how the surface is ended", "about": "These values are gathered from the members' own records, and the series may have further members that aren't given here. A pair of members is compared in the methods that have both. The methods disagree on it if two put it in opposite orders, each by more than any stated margin, and it's otherwise too close to tell if one is within that margin. Signs are counted likewise. A percentage is null where the mean size is within the margin. Agreement between methods doesn't show that they're right.", "quantities": [{"quantity": "adsorption energy, in eV", "methods_and_checks": ["Plane-wave PAW DFT, with one adsorbate in a periodic slab's cell. A learned potential proposed the poses, r²SCAN+rVV10 relaxed the best, and the other functionals took its lowest structure, which they relaxed again on metals and left as it was elsewhere, so another form may be lower in them. Each value is for the lowest structure found in which the adsorbate stays whole, counted from the clean slab and the free adsorbate, and is negative for binding. A member that reacted in every start, or in effect in its lowest structure, is missing. Reactions weren't searched for and no barrier was calculated, so a member with no remark on a lower product may be only metastable too. Members can also differ in their cell, as each one's coverage shows, and unlike surfaces in their slab's thickness and in how fully they're ended. The methods beyond DFT are single points on r²SCAN+rVV10's structures. The RPA takes the whole slab and PBEsol's orbitals, and rSE adds renormalised single excitations. A CCSD(T)-corrected value is RPA+rSE's on the slab, or failing that r²SCAN+rVV10's, plus CCSD(T)'s difference from it on a capped cluster."], "members": [{"member": "TiN(111), with a full layer of NH in the places of the next N", "note": "1.1 per nm²; hydrogen-bonded; in r²SCAN+rVV10 its class is unchecked against measurements; in RPA its class is unchecked against measurements", "RPA": -0.22, "r²SCAN+rVV10": -0.33, "rev-vdW-DF2": -0.26, "vdW-DF2": -0.24}, {"member": "TiN(111), with a full layer of O in the places of the next N", "note": "1.1 per nm²; O bonded to the surface's Ti at 2.30 Å; in r²SCAN+rVV10 its class is unchecked against measurements; its own record has a doubt; in RPA its class is unchecked against measurements", "RPA": -0.13, "r²SCAN+rVV10": -0.28, "rev-vdW-DF2": -0.18, "vdW-DF2": -0.65, "RPBE": 0.08}, {"member": "TiN(111), with a full layer of O in the places of the next N, and H on one O in three", "note": "1.1 per nm²; hydrogen-bonded; in r²SCAN+rVV10 its class is unchecked against measurements; in RPA its class is unchecked against measurements", "RPA": -0.51, "r²SCAN+rVV10": -0.66, "rev-vdW-DF2": -0.6, "vdW-DF2": -0.52}], "agreement": {"margin": 0.05, "all methods": {"on_each_member's_sign": {"agree": 2, "disagree": 1}, "on_each_pair's_order": {"agree": 1, "disagree": 2}}, "r²SCAN+rVV10 against RPA": {"on_each_member's_sign": {"agree": 3, "disagree": 0}, "on_each_pair's_order": {"agree": 2, "disagree": 0, "too_close_to_tell": 1}, "mean_difference": -0.137, "mean_absolute_difference_as_percent_of_the_mean_size": 47.7, "mean_absolute_difference_in_changes_between_members_as_percent_of_their_mean_size": 10.5}, "rev-vdW-DF2 against RPA": {"on_each_member's_sign": {"agree": 3, "disagree": 0}, "on_each_pair's_order": {"agree": 3, "disagree": 0}, "mean_difference": -0.06, "mean_absolute_difference_as_percent_of_the_mean_size": 20.9, "mean_absolute_difference_in_changes_between_members_as_percent_of_their_mean_size": 13.2}, "vdW-DF2 against RPA": {"on_each_member's_sign": {"agree": 3, "disagree": 0}, "on_each_pair's_order": {"agree": 1, "disagree": 2}, "mean_difference": -0.183, "mean_absolute_difference_as_percent_of_the_mean_size": 64.0, "mean_absolute_difference_in_changes_between_members_as_percent_of_their_mean_size": 134.2}}}]}